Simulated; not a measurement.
{"series": "Adsorption of O on β-Ga₂O₃(010)", "what_changes": "how the surface is ended", "about": "These values are gathered from the members' own records, and the series may have further members that aren't given here. A pair of members is compared in the methods that have both. The methods disagree on it if two put it in opposite orders, each by more than any stated margin, and it's otherwise too close to tell if one is within that margin. Signs are counted likewise. A percentage is null where the mean size is within the margin. Agreement between methods doesn't show that they're right.", "quantities": [{"quantity": "adsorption energy, in eV", "methods_and_checks": ["Plane-wave PAW DFT, with one adsorbate in a periodic slab's cell. A learned potential proposed the poses, r²SCAN+rVV10 relaxed the best, and the other functionals took its lowest structure, which they relaxed again on metals and left as it was elsewhere, so another form may be lower in them. Each value is for the lowest structure found in which the adsorbate stays whole, counted from the clean slab and the free adsorbate, and is negative for binding. A member that reacted in every start, or in effect in its lowest structure, is missing. Reactions weren't searched for and no barrier was calculated, so a member with no remark on a lower product may be only metastable too. Members can also differ in their cell, as each one's coverage shows, and unlike surfaces in their slab's thickness and in how fully they're ended."], "members": [{"member": "bare β-Ga₂O₃(010)", "note": "0.7 per nm²; O bonded to the surface's Ga at 1.93 Å; counted from a metastable form of the clean slab; on a denser k-mesh than usual; this state may have a partly filled band, so its energy may depend more than usual on the coverage; its class is unchecked against measurements; its own record has a doubt", "r²SCAN+rVV10": -2.89, "rev-vdW-DF2": -3.11, "RPBE-D3": -2.83}, {"member": "fluorinated β-Ga₂O₃(010), with 2.9 terminal F and 8.7 bridging F per nm²", "note": "0.7 per nm²; O bonded to the surface's Ga at 1.83 Å, with 1 Ga–O and 1 Ga–F bonds of the slab opened, reaching below the outermost atoms; counted from a metastable form of the clean slab; its class is unchecked against measurements", "r²SCAN+rVV10": -1.53, "rev-vdW-DF2": -1.86, "RPBE-D3": -1.5, "HSE06-D3": -1.32, "ωB97M-V": -1.33}, {"member": "hydroxylated β-Ga₂O₃(010), with 5.8 terminal OH and 5.8 bridging OH per nm²", "note": "0.7 per nm²; O bonded to the surface's Ga at 1.88 Å, with 2 Ga–O bonds of the slab opened, reaching below the outermost atoms; counted from a metastable form of the clean slab; the search also met a lower product of a reaction, at -1.93 eV in r²SCAN+rVV10; its class is unchecked against measurements", "r²SCAN+rVV10": -1.74, "rev-vdW-DF2": -2.08, "RPBE-D3": -1.69, "HSE06-D3": -1.52, "ωB97M-V": -1.61}], "agreement": {"margin": 0.05, "all methods": {"on_each_member's_sign": {"agree": 3, "disagree": 0}, "on_each_pair's_order": {"agree": 3, "disagree": 0}}, "rev-vdW-DF2 against r²SCAN+rVV10": {"on_each_member's_sign": {"agree": 3, "disagree": 0}, "on_each_pair's_order": {"agree": 3, "disagree": 0}, "mean_difference": -0.297, "mean_absolute_difference_as_percent_of_the_mean_size": 14.4, "mean_absolute_difference_in_changes_between_members_as_percent_of_their_mean_size": 8.8}, "RPBE-D3 against r²SCAN+rVV10": {"on_each_member's_sign": {"agree": 3, "disagree": 0}, "on_each_pair's_order": {"agree": 3, "disagree": 0}, "mean_difference": 0.0467, "mean_absolute_difference_as_percent_of_the_mean_size": 2.3, "mean_absolute_difference_in_changes_between_members_as_percent_of_their_mean_size": 2.2}, "HSE06-D3 against r²SCAN+rVV10": {"on_each_member's_sign": {"agree": 2, "disagree": 0}, "on_each_pair's_order": {"agree": 1, "disagree": 0}, "mean_difference": 0.215, "mean_absolute_difference_as_percent_of_the_mean_size": 13.1, "mean_absolute_difference_in_changes_between_members_as_percent_of_their_mean_size": 4.8}, "ωB97M-V against r²SCAN+rVV10": {"on_each_member's_sign": {"agree": 2, "disagree": 0}, "on_each_pair's_order": {"agree": 1, "disagree": 0}, "mean_difference": 0.165, "mean_absolute_difference_as_percent_of_the_mean_size": 10.1, "mean_absolute_difference_in_changes_between_members_as_percent_of_their_mean_size": 33.3}}}]}